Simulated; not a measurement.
{"formula": "Ta2Nb5Ni6", "space_group": "R-3m", "property": "Bader charges", "method": {"name": "r²SCAN, with Bader's analysis of the density", "program": "our DFT code", "known_error": "In our tests on over 100 crystals, our DFT code's and VASP's mean charges of an element differed by 0.01 e in the median, and by about 0.3 e at most, in perchlorates, where our DFT code's match a calculation with all the electrons."}, "notes": ["Sites are numbered by element in the order of the structure's list, and are given only where an element's atoms differ by 0.05 e or more.", "A Bader charge is not an oxidation state: in a salt it's usually smaller, and in an alloy it also counts how the atoms share the space.", "Our own script averages the atoms' charges, and gives any maximum of the density on a bond between two like atoms of a non-metal or metalloid to those atoms.", "Electrons between the atoms, as in an electride, count as an atom's unless the density has a maximum there.", "The values leave out spin–orbit coupling."], "structure": {"cell": {"a": 4.909, "c": 26.686}, "sites": [["Ta", "6c", 0, 0, 0.1644], ["Nb", "3a", 0, 0, 0], ["Nb", "6c", 0, 0, 0.3466], ["Nb", "6c", 0, 0, 0.4517], ["Ni", "18h", 0.1638, 0.8362, 0.7455]], "relaxed_in": "r²SCAN", "starting_structure": "a guess, made by putting other elements into another crystal's structure, and relaxing or resizing it with learned potentials"}, "values": {"mean_charges_e": {"Ta": 0.61, "Nb": 0.65, "Ni": -0.75}, "charges_of_unlike_sites_e": {"Nb1": 0.49, "Nb2": 0.66, "Nb3": 0.74}, "mean_basin_volumes_Å3": {"Ta": 15.9, "Nb": 14.9, "Ni": 13.2}}, "ground_state": {"method": "r²SCAN", "program": "our DFT code", "energy_above_hull_meV_per_atom": 7, "magnetic_order": "none"}, "run_times": {"this_property": ["Our DFT code, r²SCAN single point with Bader charges (13 atoms, 500 k-points): 52 s on 4 vCPUs (AMD EPYC)."]}}